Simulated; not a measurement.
{"formula": "Ta8N", "space_group": "P4_2/mnm", "property": "plasma frequency and Fermi velocity", "method": {"name": "r²SCAN", "program": "The DFT code and BoltzTraP2 26.3.1", "known_error": "In our tests on 28 metals, its plasma frequencies missed the measured ones by 13% in the median and were mostly too high, most of all in the magnets Fe and FeSn, at 1.7 and 2.6 times the measured."}, "notes": ["BoltzTraP2 interpolated the bands from 1215 irreducible k-points. The sums over the Fermi surface are at 300 K, without spin–orbit coupling. The plasma frequency is Drude's, unscreened. All electrons are taken to have one mean free path λ, which isn't calculated. Correlations that make electrons heavier are left out."], "caution": "Some of these results are doubtful; see the notes after them.", "values": {"plasma_frequency_eV": 4.53, "rms_fermi_velocity_1e5_m_per_s": 4.29, "resistivity_times_mean_free_path_1e-16_ohm_m2": 10.7, "lowest_plasma_frequency_eV": 3.61, "highest_plasma_frequency_eV": 5.97, "resistivity_times_mean_free_path_along_best_axis_1e-16_ohm_m2": 6.29, "resistivity_times_mean_free_path_along_worst_axis_1e-16_ohm_m2": 16.6}, "structure": {"cell": {"a": 9.615, "c": 3.237}, "sites": [["Ta", "4f", 0.1517, 0.1517, 0], ["Ta", "4f", 0.3857, 0.3857, 0], ["Ta", "8i", 0.1136, 0.6301, 0], ["N", "2a", 0, 0, 0]], "relaxed_in": "r²SCAN", "starting_structure": "a guess, made by putting other elements into another crystal's structure, and relaxing or resizing it with learned potentials"}, "ground_state": {"method": "r²SCAN", "program": "dft", "energy_above_hull_meV_per_atom": 7, "magnetic_order": "none"}, "notes_on_the_results": {"notes": ["The plasma frequency is 3.61 eV in the ab plane and 5.97 along c, with a root mean square of 4.53.", "The resistivity times λ is 16.6 × 10⁻¹⁶ Ω m² in the ab plane and 6.29 along c, with a harmonic mean of 10.7.", "A check of the slopes at some points suggests that the interpolation makes the plasma frequency about 4% too low."]}, "run_times": {"this_property": ["r²SCAN single point with band energies, 10 runs (18 atoms, 144 k-points): from 14 s (bands at 90 k-points) to 1.7 min (bands at 608 k-points) on 16 vCPUs, summing to 8.2 min.", "BoltzTraP2, band interpolation and Boltzmann transport, 5 runs (18 atoms, 17 bands): from 4 s (40 irreducible k-points) to 17 s (1,215 irreducible k-points) on 4 vCPUs (AMD EPYC), summing to 40 s.", "Together these used 2.2 vCPU-hours."]}}